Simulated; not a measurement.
{"formula": "K4Ba2GeSb4", "space_group": "Cc", "property": "Bader charges", "method": {"name": "r²SCAN+rVV10, with Bader's analysis of the density", "program": "our DFT code", "known_error": "In our tests on over 100 crystals, our DFT code's and VASP's mean charges of an element differed by 0.01 e in the median, and by about 0.3 e at most, in perchlorates, where our DFT code's match a calculation with all the electrons."}, "notes": ["A Bader charge is not an oxidation state: in a salt it's usually smaller, and in an alloy it also counts how the atoms share the space.", "Our own script averages the atoms' charges, and gives any maximum of the density on a bond between two like atoms of a non-metal or metalloid to those atoms.", "The values leave out spin–orbit coupling.", "The remaining notes are on the crystal's structure and ground state.", "With spin–orbit coupling a gap in r²SCAN+rVV10 is usually too narrow, so it needn't be nearer the real one than the gap without."], "caution": "The crystal's structure or ground state is in some doubt; see the notes after the results.", "values": {"mean_charges_e": {"K": 0.74, "Ba": 1.29, "Ge": -0.08, "Sb": -1.37}, "mean_basin_volumes_Å3": {"K": 24.7, "Ba": 31.4, "Ge": 23.2, "Sb": 57.8}}, "structure": {"cell": {"a": 11.025, "b": 18.944, "c": 8.288, "beta": 91.7}, "sites": [["K", "4a", 0, 0.0718, 0], ["K", "4a", 0.0698, 0.2396, 0.7155], ["K", "4a", 0.0837, 0.4259, 0.541], ["K", "4a", 0.2951, 0.3533, 0.0195], ["Ba", "4a", 0.0104, 0.2596, 0.2146], ["Ba", "4a", 0.2883, 0.0196, 0.7122], ["Ge", "4a", 0.2936, 0.1654, 0.3295], ["Sb", "4a", 0.0884, 0.0979, 0.4209], ["Sb", "4a", 0.2886, 0.2994, 0.4317], ["Sb", "4a", 0.292, 0.1618, 0.0016], ["Sb", "4a", 0.493, 0.0964, 0.4459]], "relaxed_in": "r²SCAN+rVV10", "starting_structure": "a guess, made by putting other elements into another crystal's structure, and relaxing or resizing it with learned potentials"}, "ground_state": {"method": "r²SCAN+rVV10", "program": "our DFT code", "energy_above_hull_meV_per_atom": 10, "magnetic_order": "none"}, "notes_on_the_results": {"notes": ["The basins leave out 4% of the cell, where the density is under 0.001 electrons per bohr³.", "The remaining notes are on the crystal's structure and ground state.", "In r²SCAN+rVV10, a gap as narrow as this crystal's is often half the real one, or less."]}, "run_times": {"this_property": ["Our DFT code, r²SCAN+rVV10 single point with Bader charges (22 atoms, 48 k-points): 71 s on 16 vCPUs (Intel Xeon)."]}}